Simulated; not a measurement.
{"series": "Sb clusters on TiN(111), with a full layer of F in the places of the next N", "what_changes": "the number of atoms", "about": "These values are gathered from the members' own records, and the series may have further members that aren't given here. A pair of members is compared in the methods that have both. The methods disagree on it if two put it in opposite orders, each by more than any stated margin, and it's otherwise too close to tell if one is within that margin. Signs are counted likewise. A percentage is null where the mean size is within the margin. Agreement between methods doesn't show that they're right.", "quantities": [{"quantity": "heaped less flat, for the whole cluster (positive if flat is lower), in eV", "methods_and_checks": ["Slab DFT in our DFT code, on the lowest flat and heaped clusters that a search with learned potentials and DFT found. Each semilocal method relaxed those, and any hybrid's or VASP's values are single points. A positive binding is a gain. One that breaks or much stretches a bond of the slab counts as reacted, and is used only where no other was found, or where most clusters react. A cluster is heaped if an atom sits on top of others, or stands over 1.2 Å above one and clearly further from the slab, so an upright one counts. Any other is called flat, and can be tilted, puckered or even three-dimensional. Either may be a saddle. This method missed our own marks against measurements. In r²SCAN+rVV10, dimers' binding on metals had a median error of 47% (0.09 eV; always guessing the measured median gives 34%), too strong in 6 of 14, with the right sign in 10 of 11 changes over 0.1 eV. Lone atoms' binding, nearly all on metals, had a median error of 26% (0.53 eV; always guessing the measured median gives 15%), too strong in 21 of 26, with the right sign in 48 of 62 changes over 0.1 eV. Whether the flat cluster of six is the lower gave the observed wetting in 50 of 59 pairs, and wrongly said 'wets' in 9 and 'does not wet' in 0, while guessing that metals alone are wetted gets 50. No nitride, silica or passivated face was among these. The search can miss a form's lowest cluster, and the slab, its mesh or a sheet's cell can be too small. A search of twice the effort from another seed, on 25 random pairs whose surface mostly stays intact, ended over 0.1 eV lower for 8 of 129 structures and as much higher for 1 (by at most 1.2 eV, or 11% of that one's binding against free atoms). It found 6 forms that the first hadn't, and missed 3. With a denser mesh (and a metal one layer thicker) or a wider sheet, the binding per atom of 12 clusters of four against free atoms moved by at most 0.09 eV (2%). Heaped less flat moved by at most 0.11 eV (10% of its mean size), but for one case whose new search missed the lowest heap, by 2.0 eV."], "members": [{"member": "2 atoms", "note": "Its own record lists doubts.", "r²SCAN+rVV10": 0.06, "PBEsol": -0.01}, {"member": "3 atoms", "note": "Its own record lists doubts.", "r²SCAN+rVV10": 0.05, "RPBE": 0.0, "PBEsol": 0.0}, {"member": "4 atoms", "note": "Its own record lists doubts.", "r²SCAN+rVV10": -1.69, "RPBE": -1.71, "PBEsol": -1.99}, {"member": "5 atoms", "note": "Its own record lists doubts.", "r²SCAN+rVV10": -0.82, "RPBE": -0.94, "PBEsol": -0.98}, {"member": "6 atoms", "note": "Its own record lists doubts.", "r²SCAN+rVV10": -1.58, "RPBE": -1.46, "PBEsol": -1.79}], "agreement": {"margin": 0.05, "all methods": {"on_each_member's_sign": {"agree": 3, "disagree": 0, "too_close_to_tell": 2}, "on_each_pair's_order": {"agree": 9, "disagree": 0, "too_close_to_tell": 1}}, "PBEsol against r²SCAN+rVV10": {"on_each_member's_sign": {"agree": 3, "disagree": 0, "too_close_to_tell": 2}, "on_each_pair's_order": {"agree": 9, "disagree": 0, "too_close_to_tell": 1}, "mean_difference": -0.158, "mean_absolute_difference_as_percent_of_the_mean_size": 18.8, "mean_absolute_difference_in_changes_between_members_as_percent_of_their_mean_size": 12.5}, "RPBE against r²SCAN+rVV10": {"on_each_member's_sign": {"agree": 3, "disagree": 0, "too_close_to_tell": 1}, "on_each_pair's_order": {"agree": 6, "disagree": 0}, "mean_difference": -0.0175, "mean_absolute_difference_as_percent_of_the_mean_size": 7.5, "mean_absolute_difference_in_changes_between_members_as_percent_of_their_mean_size": 12.5}}}, {"quantity": "binding of the last atom, against a lone adatom, in eV", "methods_and_checks": ["Slab DFT in our DFT code, on the lowest flat and heaped clusters that a search with learned potentials and DFT found. Each semilocal method relaxed those, and any hybrid's or VASP's values are single points. A positive binding is a gain. One that breaks or much stretches a bond of the slab counts as reacted, and is used only where no other was found, or where most clusters react. A cluster is heaped if an atom sits on top of others, or stands over 1.2 Å above one and clearly further from the slab, so an upright one counts. Any other is called flat, and can be tilted, puckered or even three-dimensional. Either may be a saddle. This method missed our own marks against measurements. In r²SCAN+rVV10, dimers' binding on metals had a median error of 47% (0.09 eV; always guessing the measured median gives 34%), too strong in 6 of 14, with the right sign in 10 of 11 changes over 0.1 eV. Lone atoms' binding, nearly all on metals, had a median error of 26% (0.53 eV; always guessing the measured median gives 15%), too strong in 21 of 26, with the right sign in 48 of 62 changes over 0.1 eV. Whether the flat cluster of six is the lower gave the observed wetting in 50 of 59 pairs, and wrongly said 'wets' in 9 and 'does not wet' in 0, while guessing that metals alone are wetted gets 50. No nitride, silica or passivated face was among these. The search can miss a form's lowest cluster, and the slab, its mesh or a sheet's cell can be too small. A search of twice the effort from another seed, on 25 random pairs whose surface mostly stays intact, ended over 0.1 eV lower for 8 of 129 structures and as much higher for 1 (by at most 1.2 eV, or 11% of that one's binding against free atoms). It found 6 forms that the first hadn't, and missed 3. With a denser mesh (and a metal one layer thicker) or a wider sheet, the binding per atom of 12 clusters of four against free atoms moved by at most 0.09 eV (2%). Heaped less flat moved by at most 0.11 eV (10% of its mean size), but for one case whose new search missed the lowest heap, by 2.0 eV."], "members": [{"member": "2 atoms", "note": "Its own record lists doubts.", "r²SCAN+rVV10": 2.8, "RPBE": 2.85, "PBEsol": 3.51}, {"member": "3 atoms", "note": "Its own record lists doubts.", "r²SCAN+rVV10": 2.36, "RPBE": 2.08, "PBEsol": 2.62}, {"member": "4 atoms", "note": "Its own record lists doubts.", "r²SCAN+rVV10": 3.77, "RPBE": 3.58, "PBEsol": 4.36}, {"member": "5 atoms", "note": "Its own record lists doubts.", "r²SCAN+rVV10": 1.47, "RPBE": 1.32, "PBEsol": 1.8}, {"member": "6 atoms", "note": "Its own record lists doubts.", "r²SCAN+rVV10": 2.66, "RPBE": 2.46, "PBEsol": 3.15}], "agreement": {"margin": 0.05, "all methods": {"on_each_member's_sign": {"agree": 5, "disagree": 0}, "on_each_pair's_order": {"agree": 10, "disagree": 0}}, "RPBE against r²SCAN+rVV10": {"on_each_member's_sign": {"agree": 5, "disagree": 0}, "on_each_pair's_order": {"agree": 10, "disagree": 0}, "mean_difference": -0.154, "mean_absolute_difference_as_percent_of_the_mean_size": 6.7, "mean_absolute_difference_in_changes_between_members_as_percent_of_their_mean_size": 14.1}, "PBEsol against r²SCAN+rVV10": {"on_each_member's_sign": {"agree": 5, "disagree": 0}, "on_each_pair's_order": {"agree": 10, "disagree": 0}, "mean_difference": 0.476, "mean_absolute_difference_as_percent_of_the_mean_size": 18.2, "mean_absolute_difference_in_changes_between_members_as_percent_of_their_mean_size": 23.0}}}]}